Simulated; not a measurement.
{"series": "Ordered monolayers: R–SH → RS* + H*; bare α-Al₂O₃(0001); 2.04 molecules per nm²", "what_changes": "the tail", "about": "These values are gathered from the members' own records, and the series may have further members that aren't given here. A pair of members is compared in the methods that have both. The methods disagree on it if two put it in opposite orders, each by more than any stated margin, and it's otherwise too close to tell if one is within that margin. Signs are counted likewise. A percentage is null where the mean size is within the margin. Agreement between methods doesn't show that they're right.", "quantities": [{"quantity": "the energy of the equation, per molecule, in eV", "members": [{"member": "R = 1H,1H,2H,2H-perfluorohexyl", "rev-vdW-DF2": -2.31, "r²SCAN+rVV10": -2.54, "optB88-vdW": -2.64, "BEEF-vdW": -2.07}, {"member": "R = pentafluorophenyl", "rev-vdW-DF2": -2.13, "r²SCAN+rVV10": -2.41, "optB88-vdW": -2.39, "BEEF-vdW": -1.82}, {"member": "R = 1H,1H,2H,2H-perfluorodecyl", "rev-vdW-DF2": -2.57, "r²SCAN+rVV10": -2.88, "optB88-vdW": -3.06, "BEEF-vdW": -2.4}], "agreement": {"margin": 0.1, "r²SCAN+rVV10 against rev-vdW-DF2": {"on_each_member's_sign": {"agree": 3, "disagree": 0}, "on_each_pair's_order": {"agree": 3, "disagree": 0}, "mean_difference": -0.273, "mean_absolute_difference_as_percent_of_the_mean_size": 11.7, "mean_absolute_difference_in_changes_between_members_as_percent_of_their_mean_size": 18.2}, "optB88-vdW against rev-vdW-DF2": {"on_each_member's_sign": {"agree": 3, "disagree": 0}, "on_each_pair's_order": {"agree": 3, "disagree": 0}, "mean_difference": -0.36, "mean_absolute_difference_as_percent_of_the_mean_size": 15.4, "mean_absolute_difference_in_changes_between_members_as_percent_of_their_mean_size": 52.3}, "BEEF-vdW against rev-vdW-DF2": {"on_each_member's_sign": {"agree": 3, "disagree": 0}, "on_each_pair's_order": {"agree": 3, "disagree": 0}, "mean_difference": 0.24, "mean_absolute_difference_as_percent_of_the_mean_size": 10.3, "mean_absolute_difference_in_changes_between_members_as_percent_of_their_mean_size": 31.8}}}, {"quantity": "the change of work function, in eV"}]}